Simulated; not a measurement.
{"formula": "La2BiInO7", "space_group": "Imma", "property": "phonon spectrum", "method": {"name": "harmonic phonons by finite displacements in r²SCAN", "program": "The DFT code for the forces and phonopy 4.13 for the interpolation, with our own scripts for the force constants and sums", "known_error": "In our tests of r²SCAN on insulators without moments, the highest optical frequency at Γ, without any longitudinal shift, was typically 1.3% from the measured one (91 crystals) and the entropy at 298 K 1.2% (62), with nine in ten within about 6 and 4%, but one soft polar mode was 30% too low."}, "notes": ["The force constants are from frozen waves at 5 distinct wavevectors, on a superlattice that is at least 15 Å across.", "The LO–TO splitting is from Born charges and ε∞ found by perturbation theory with r²SCAN.", "The sums over the modes are given whether or not the crystal survives to each temperature, and leave out anharmonicity and thermal expansion.", "An instability between the calculated wavevectors could be missed, as could a weak one to a uniform strain.", "The Debye temperature is that of a Debye spectrum with the same mean frequency, and can lie far from the usual one, which rests on the sound waves.", "The dispersion's lines are in the reciprocal axes of the conventional cell, and run from Γ up to the wave that doubles the primitive cell. A point with * is interpolated, which is least sure for the lowest branches, and can make a real mode imaginary. At ζ = 0 the longitudinal modes have their shift for that direction.", "Wavevectors q are in the reciprocal axes of the conventional cell.", "The vibrations are calculated without spin–orbit coupling, which can shift them with such heavy atoms.", "The remaining notes are on the crystal's structure and ground state.", "The gap of an oxide of Zn, Cd, In or tetravalent Sn in r²SCAN is often half the real one."], "structure": {"cell": {"a": 7.649, "b": 7.818, "c": 10.889}, "sites": [["La", "4a", 0, 0, 0], ["La", "4c", 0.25, 0.25, 0.25], ["Bi", "4b", 0, 0, 0.5], ["In", "4d", 0.25, 0.25, 0.75], ["O", "4e", 0, 0.25, 0.1264], ["O", "4e", 0, 0.25, 0.4209], ["O", "4e", 0, 0.25, 0.8427], ["O", "16j", 0.2043, 0.033, 0.6255]], "relaxed_in": "r²SCAN", "starting_structure": "a guess, made by putting other elements into another crystal's structure, and relaxing or resizing it with learned potentials"}, "values": {"has_imaginary_modes": false, "highest_frequency_cm-1": 655, "optical_frequencies_at_gamma_cm-1": [58, 75, 79, 85, 86, 90, 98, 98, 118, 129, 132, 137, 139, 140, 161, 165, 169, 175, 183, 197, 198, 213, 234, 238, 245, 251, 255, 256, 264, 268, 270, 273, 289, 294, 302, 304, 306, 313, 333, 334, 340, 349, 356, 359, 362, 362, 403, 419, 449, 465, 476, 489, 490, 505, 508, 528, 539, 572, 593, 606, 627, 627, 645], "frequencies_at_zone_boundary_cm-1": {"q = (1/2, 0, 1/2)": [58, 66, 68, 70, 73, 94, 106, 107, 111, 115, 127, 127, 128, 131, 135, 146, 155, 163, 163, 167, 167, 174, 176, 177, 190, 215, 231, 233, 242, 246, 261, 263, 264, 268, 282, 286, 294, 298, 321, 327, 330, 336, 340, 346, 351, 351, 364, 372, 404, 409, 459, 466, 480, 484, 491, 495, 496, 504, 553, 557, 578, 583, 604, 631, 637, 650], "q = (0, 0, 1)": [62, 81, 84, 84, 88, 89, 92, 95, 118, 121, 128, 129, 131, 135, 141, 145, 146, 148, 160, 161, 170, 171, 188, 189, 194, 197, 224, 226, 232, 243, 256, 257, 262, 272, 283, 299, 300, 316, 321, 322, 322, 324, 329, 340, 346, 368, 370, 373, 410, 416, 446, 456, 467, 487, 488, 491, 497, 546, 546, 555, 557, 595, 607, 618, 635, 655], "q = (0, 1/2, 1/2)": [63, 67, 70, 71, 80, 93, 98, 100, 108, 122, 123, 125, 128, 128, 137, 139, 144, 154, 156, 165, 168, 181, 189, 191, 197, 212, 228, 229, 252, 254, 256, 258, 261, 271, 277, 290, 296, 312, 321, 327, 331, 339, 343, 343, 350, 356, 361, 361, 409, 419, 434, 464, 472, 474, 482, 502, 510, 522, 546, 550, 586, 589, 595, 627, 641, 645], "q = (1/2, 1/2, 0)": [76, 76, 84, 84, 86, 86, 90, 90, 125, 125, 129, 129, 131, 131, 143, 143, 154, 154, 155, 155, 176, 176, 182, 182, 193, 193, 220, 220, 238, 238, 261, 261, 270, 270, 290, 290, 298, 298, 319, 319, 333, 333, 339, 339, 355, 355, 367, 367, 409, 409, 460, 460, 473, 473, 488, 488, 518, 518, 547, 547, 587, 587, 614, 614, 644, 644]}, "dispersion_cm-1": {"(ζ, 0, 0)": {"ζ = 0": [0, 0, 0, 58, 75, 79, 85, 86, 90, 98, 100, 118, 129, 132, 137, 140, 140, 161, 165, 175, 183, 197, 198, 198, 213, 234, 238, 245, 251, 255, 256, 264, 268, 270, 273, 289, 294, 302, 304, 306, 333, 334, 340, 349, 356, 359, 361, 362, 403, 417, 419, 449, 465, 476, 489, 505, 508, 528, 539, 545, 593, 606, 606, 627, 627, 645], "ζ = 1/2*": [58, 64, 69, 82, 90, 91, 94, 106, 111, 113, 114, 123, 124, 130, 135, 154, 155, 158, 167, 168, 172, 173, 179, 183, 190, 211, 233, 233, 234, 244, 261, 263, 264, 266, 284, 290, 295, 303, 318, 326, 328, 333, 339, 341, 350, 356, 369, 370, 406, 407, 457, 465, 476, 484, 490, 493, 511, 513, 529, 545, 583, 601, 603, 625, 635, 649], "ζ = 1": [62, 81, 84, 84, 88, 89, 92, 95, 118, 121, 128, 129, 131, 135, 141, 145, 146, 148, 160, 161, 170, 171, 188, 189, 194, 197, 224, 226, 232, 243, 256, 257, 262, 272, 283, 299, 300, 316, 321, 322, 322, 324, 329, 340, 346, 368, 370, 373, 410, 416, 446, 456, 467, 487, 488, 491, 497, 546, 546, 555, 557, 595, 607, 618, 635, 655]}, "(0, ζ, 0)": {"ζ = 0": [0, 0, 0, 60, 75, 79, 86, 88, 90, 98, 98, 118, 129, 132, 137, 139, 141, 161, 165, 169, 183, 193, 197, 198, 213, 234, 239, 245, 251, 255, 256, 263, 268, 273, 289, 290, 294, 302, 306, 313, 330, 333, 340, 349, 356, 359, 362, 362, 403, 419, 449, 449, 465, 476, 489, 490, 505, 508, 528, 572, 584, 593, 623, 627, 627, 645], "ζ = 1/2*": [60, 65, 83, 84, 85, 87, 95, 102, 103, 107, 116, 126, 130, 130, 136, 137, 150, 159, 163, 164, 172, 174, 183, 187, 211, 215, 228, 230, 241, 248, 260, 262, 262, 271, 278, 279, 309, 313, 324, 326, 328, 334, 342, 345, 350, 353, 364, 365, 409, 423, 437, 453, 468, 474, 486, 502, 503, 518, 547, 565, 581, 583, 599, 627, 635, 649], "ζ = 1": [62, 81, 84, 84, 88, 89, 92, 95, 118, 121, 128, 129, 131, 135, 141, 145, 146, 148, 160, 161, 170, 171, 188, 189, 194, 197, 224, 226, 232, 243, 256, 257, 262, 272, 283, 299, 300, 316, 321, 322, 322, 324, 329, 340, 346, 368, 370, 373, 410, 416, 446, 456, 467, 487, 488, 491, 497, 546, 546, 555, 557, 595, 607, 618, 635, 655]}, "(0, 0, ζ)": {"ζ = 0": [0, 0, 0, 58, 75, 79, 85, 87, 90, 98, 99, 118, 129, 132, 138, 139, 140, 165, 167, 169, 175, 196, 198, 201, 213, 234, 238, 245, 251, 255, 256, 263, 270, 272, 273, 289, 294, 304, 306, 313, 333, 334, 335, 349, 354, 359, 362, 362, 403, 419, 437, 449, 465, 476, 489, 490, 505, 508, 539, 572, 593, 599, 606, 627, 627, 645], "ζ = 1/2*": [42, 44, 63, 80, 84, 86, 90, 96, 102, 106, 113, 117, 121, 135, 136, 138, 152, 159, 162, 165, 169, 187, 187, 198, 217, 221, 233, 236, 242, 254, 254, 255, 256, 266, 271, 286, 310, 310, 314, 316, 328, 330, 335, 346, 348, 360, 367, 368, 406, 422, 431, 461, 470, 484, 493, 498, 501, 504, 551, 558, 583, 602, 603, 624, 632, 651], "ζ = 1": [62, 81, 84, 84, 88, 89, 92, 95, 118, 121, 128, 129, 131, 135, 141, 145, 146, 148, 160, 161, 170, 171, 188, 189, 194, 197, 224, 226, 232, 243, 256, 257, 262, 272, 283, 299, 300, 316, 321, 322, 322, 324, 329, 340, 346, 368, 370, 373, 410, 416, 446, 456, 467, 487, 488, 491, 497, 546, 546, 555, 557, 595, 607, 618, 635, 655]}}, "density_of_states": {"bin_width_cm-1": 40, "percent_of_modes": [0, 5, 11, 11, 10, 5, 9, 7, 11, 3, 4, 5, 6, 3, 3, 4, 2]}, "mean_frequency_cm-1": 295, "mean_frequency_by_element_cm-1": {"La": 131, "Bi": 161, "In": 169, "O": 379}, "debye_temperature_of_the_mean_frequency_K": 566, "widest_gap_cm-1": 30, "branch_groups": [{"branches": 48, "range_cm-1": [0, 373], "kinetic_energy_percent": {"O": 51, "La": 25, "In": 12, "Bi": 12}}, {"branches": 18, "range_cm-1": [403, 655], "kinetic_energy_percent": {"O": 97}}], "zero_point_energy_meV_per_atom": 54.9, "vibrational_free_energy_meV_per_atom": {"50 K": 55, "100 K": 53, "200 K": 41, "298 K": 21, "600 K": -78, "1000 K": -267}, "vibrational_entropy_J_per_K_mol_atoms": {"50 K": 1.8, "100 K": 6.3, "200 K": 15.7, "298 K": 23.3, "600 K": 38.9, "1000 K": 51.2}, "isochoric_heat_capacity_J_per_K_mol_atoms": {"50 K": 3.9, "100 K": 9.8, "200 K": 17.2, "298 K": 20.5, "600 K": 23.7, "1000 K": 24.5}, "isochoric_specific_heat_at_298_K_J_per_g_K": 0.317, "mean_on_site_force_constant_N_per_m": {"La": 178, "Bi": 461, "In": 238, "O": 155}, "rms_displacement_along_one_axis_at_298_K_Å": {"La": 0.074, "Bi": 0.056, "In": 0.064, "O": 0.084}, "rms_displacement_along_one_axis_at_0_K_Å": {"La": 0.034, "Bi": 0.026, "In": 0.032, "O": 0.058}, "rms_displacement_by_axis_at_298_K_Å": {"La": {"a": 0.07, "b": 0.077, "c": 0.074}, "Bi": {"a": 0.055, "b": 0.056, "c": 0.057}, "In": {"a": 0.065, "b": 0.064, "c": 0.064}, "O": {"a": 0.083, "b": 0.084, "c": 0.083}}}, "ground_state": {"method": "r²SCAN", "program": "dft", "energy_above_hull_meV_per_atom": 0, "magnetic_order": "none"}, "notes_on_the_results": {"notes": ["The optical frequencies at Γ are without the shift of the longitudinal modes, which takes none above the highest.", "The zone's boundary is listed only where a wave doubles the cell. The softest mode there has 93% of its kinetic energy on La. La moves furthest."]}, "run_times": {"this_property": ["r²SCAN single point (22 atoms, 4×4×4 k-mesh): 26 s on 4 vCPUs (AMD EPYC).", "r²SCAN single point, 93 runs: from 12 s (22 atoms, 4×4×4 k-mesh) to 49 s (44 atoms, 32 k-points) on 16 vCPUs, summing to 40 min.", "r²SCAN DFPT permittivity and Born charges with their ground state (22 atoms, 4×4×4 k-mesh, further k-points of its own for the field's response): 80 s on 16 vCPUs (AMD EPYC).", "phonopy, phonon spectrum and thermal properties from given force constants (22 atoms): 9 s on 4 vCPUs (AMD EPYC).", "phonopy, phonon density of states from given force constants (22 atoms): 5 s on 4 vCPUs (AMD EPYC).", "phonopy, phonon dispersion from given force constants (22 atoms): 2 s on 4 vCPUs (AMD EPYC).", "Together these used 11 vCPU-hours."]}}